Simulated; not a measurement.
{"series": "Adsorption of OHx on chlorinated α-Al₂O₃(0001), with 5.1 terminal Cl and 5.1 bridging OH per nm²", "what_changes": "the number of H", "about": "These values are gathered from the members' own records, and the series may have further members that aren't given here. A pair of members is compared in the methods that have both. The methods disagree on it if two put it in opposite orders, each by more than any stated margin, and it's otherwise too close to tell if one is within that margin. Signs are counted likewise. A percentage is null where the mean size is within the margin. Agreement between methods doesn't show that they're right.", "quantities": [{"quantity": "adsorption energy, in eV", "methods_and_checks": ["Plane-wave PAW DFT, with one adsorbate in a periodic slab's cell. A learned potential proposed the poses, r²SCAN+rVV10 relaxed the best, and the other functionals took its lowest structure, which they relaxed again on metals and left as it was elsewhere, so another form may be lower in them. Each value is for the lowest structure found in which the adsorbate stays whole, counted from the clean slab and the free adsorbate, and is negative for binding. A member that reacted in every start, or in effect in its lowest structure, is missing. Reactions weren't searched for and no barrier was calculated, so a member with no remark on a lower product may be only metastable too. Members can also differ in their cell, as each one's coverage shows, and unlike surfaces in their slab's thickness and in how fully they're ended."], "members": [{"member": "O", "note": "0.7 per nm²; O bonded to the surface's Al at 1.87 Å, with 3 Al–O bonds of the slab opened, reaching below the outermost atoms; the search also met a lower product of a reaction, at -2.52 eV in r²SCAN+rVV10; its class is unchecked against measurements", "r²SCAN+rVV10": -1.71, "rev-vdW-DF2": -2.08, "RPBE-D3": -1.69, "HSE06-D3": -1.47, "ωB97M-V": -1.6}, {"member": "OH", "note": "0.7 per nm²; O bonded to the surface's Al at 1.77 Å; its class is unchecked against measurements", "r²SCAN+rVV10": -1.36, "rev-vdW-DF2": -1.58, "RPBE-D3": -1.23, "HSE06-D3": -1.13, "ωB97M-V": -1.06}, {"member": "H2O", "note": "0.7 per nm²; O bonded to the surface's Al at 1.99 Å, hydrogen-bonded; its class is unchecked against measurements", "r²SCAN+rVV10": -0.86, "rev-vdW-DF2": -0.74, "RPBE-D3": -0.6, "HSE06-D3": -0.75, "ωB97M-V": -0.8}], "agreement": {"margin": 0.05, "all methods": {"on_each_member's_sign": {"agree": 3, "disagree": 0}, "on_each_pair's_order": {"agree": 3, "disagree": 0}}, "rev-vdW-DF2 against r²SCAN+rVV10": {"on_each_member's_sign": {"agree": 3, "disagree": 0}, "on_each_pair's_order": {"agree": 3, "disagree": 0}, "mean_difference": -0.157, "mean_absolute_difference_as_percent_of_the_mean_size": 18.1, "mean_absolute_difference_in_changes_between_members_as_percent_of_their_mean_size": 57.6}, "RPBE-D3 against r²SCAN+rVV10": {"on_each_member's_sign": {"agree": 3, "disagree": 0}, "on_each_pair's_order": {"agree": 3, "disagree": 0}, "mean_difference": 0.137, "mean_absolute_difference_as_percent_of_the_mean_size": 10.4, "mean_absolute_difference_in_changes_between_members_as_percent_of_their_mean_size": 28.2}, "HSE06-D3 against r²SCAN+rVV10": {"on_each_member's_sign": {"agree": 3, "disagree": 0}, "on_each_pair's_order": {"agree": 3, "disagree": 0}, "mean_difference": 0.193, "mean_absolute_difference_as_percent_of_the_mean_size": 14.8, "mean_absolute_difference_in_changes_between_members_as_percent_of_their_mean_size": 15.3}, "ωB97M-V against r²SCAN+rVV10": {"on_each_member's_sign": {"agree": 3, "disagree": 0}, "on_each_pair's_order": {"agree": 3, "disagree": 0}, "mean_difference": 0.157, "mean_absolute_difference_as_percent_of_the_mean_size": 12.0, "mean_absolute_difference_in_changes_between_members_as_percent_of_their_mean_size": 28.2}}}]}